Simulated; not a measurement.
{"series": "Ordered monolayers: R = dodecyl; bare Re(0001); 4.36 molecules per nm²", "what_changes": "the head", "about": "These values are gathered from the members' own records, and the series may have further members that aren't given here. A pair of members is compared in the methods that have both. The methods disagree on it if two put it in opposite orders, each by more than any stated margin, and it's otherwise too close to tell if one is within that margin. Signs are counted likewise. A percentage is null where the mean size is within the margin. Agreement between methods doesn't show that they're right.", "quantities": [{"quantity": "the energy of the equation, per molecule, in eV", "methods_and_checks": ["Plane-wave PAW DFT in VASP 6.6.1, at 0 K with no vibrations. rev-vdW-DF2 relaxed the structures, and r²SCAN+rVV10, optB88-vdW and BEEF-vdW are single points on those. These calculations missed our marks against measured monolayers, as their changes of work function are off by 69 to 87%, mostly too negative, and their energies are unchecked. A second, harder search of 55 random layers found a packing over 0.1 eV lower for 3 of them, by up to 0.3 eV (16%). It moved their changes of work function, which depend strongly on the packing, by about 0.14 eV (12%) on average, and by up to 1.6 eV."], "members": [{"member": "R–COOH → RCOO* + ½ H₂", "rev-vdW-DF2": -2.38, "r²SCAN+rVV10": -2.54, "optB88-vdW": -2.85, "BEEF-vdW": -1.88}, {"member": "R–NH₂ → RNH₂*", "rev-vdW-DF2": -1.93, "r²SCAN+rVV10": -2.04, "optB88-vdW": -2.3, "BEEF-vdW": -1.34}, {"member": "R–PO(OH)₂ → RPO₃H* + ½ H₂", "rev-vdW-DF2": -3.25, "r²SCAN+rVV10": -3.52, "optB88-vdW": -3.7, "BEEF-vdW": -2.45}, {"member": "R–SH → RS* + ½ H₂", "rev-vdW-DF2": -3.04, "r²SCAN+rVV10": -3.21, "optB88-vdW": -3.32, "BEEF-vdW": -2.42}], "agreement": {"margin": 0.1, "all methods": {"on_each_member's_sign": {"agree": 4, "disagree": 0}, "on_each_pair's_order": {"agree": 5, "disagree": 0, "too_close_to_tell": 1}}, "r²SCAN+rVV10 against rev-vdW-DF2": {"on_each_member's_sign": {"agree": 4, "disagree": 0}, "on_each_pair's_order": {"agree": 6, "disagree": 0}, "mean_difference": -0.178, "mean_absolute_difference_as_percent_of_the_mean_size": 6.7, "mean_absolute_difference_in_changes_between_members_as_percent_of_their_mean_size": 10.6}, "optB88-vdW against rev-vdW-DF2": {"on_each_member's_sign": {"agree": 4, "disagree": 0}, "on_each_pair's_order": {"agree": 6, "disagree": 0}, "mean_difference": -0.393, "mean_absolute_difference_as_percent_of_the_mean_size": 14.8, "mean_absolute_difference_in_changes_between_members_as_percent_of_their_mean_size": 14.1}, "BEEF-vdW against rev-vdW-DF2": {"on_each_member's_sign": {"agree": 4, "disagree": 0}, "on_each_pair's_order": {"agree": 5, "disagree": 0, "too_close_to_tell": 1}, "mean_difference": 0.627, "mean_absolute_difference_as_percent_of_the_mean_size": 23.7, "mean_absolute_difference_in_changes_between_members_as_percent_of_their_mean_size": 20.1}}}, {"quantity": "the change of work function, in eV", "methods_and_checks": ["Plane-wave PAW DFT in VASP 6.6.1, at 0 K with no vibrations. rev-vdW-DF2 relaxed the structures, and r²SCAN+rVV10, optB88-vdW and BEEF-vdW are single points on those. These calculations missed our marks against measured monolayers, as their changes of work function are off by 69 to 87%, mostly too negative, and their energies are unchecked. A second, harder search of 55 random layers found a packing over 0.1 eV lower for 3 of them, by up to 0.3 eV (16%). It moved their changes of work function, which depend strongly on the packing, by about 0.14 eV (12%) on average, and by up to 1.6 eV."], "members": [{"member": "R–COOH → RCOO* + ½ H₂", "rev-vdW-DF2": -1.73, "r²SCAN+rVV10": -1.83, "optB88-vdW": -1.67, "BEEF-vdW": -1.6}, {"member": "R–NH₂ → RNH₂*", "rev-vdW-DF2": -2.85, "r²SCAN+rVV10": -2.97, "optB88-vdW": -2.84, "BEEF-vdW": -2.81}, {"member": "R–PO(OH)₂ → RPO₃H* + ½ H₂", "rev-vdW-DF2": -2.62, "r²SCAN+rVV10": -2.66, "optB88-vdW": -2.56, "BEEF-vdW": -2.45}, {"member": "R–SH → RS* + ½ H₂", "rev-vdW-DF2": -1.66, "r²SCAN+rVV10": -1.71, "optB88-vdW": -1.61, "BEEF-vdW": -1.52}], "agreement": {"margin": 0.3, "all methods": {"on_each_member's_sign": {"agree": 4, "disagree": 0}, "on_each_pair's_order": {"agree": 4, "disagree": 0, "too_close_to_tell": 2}}, "r²SCAN+rVV10 against rev-vdW-DF2": {"on_each_member's_sign": {"agree": 4, "disagree": 0}, "on_each_pair's_order": {"agree": 4, "disagree": 0, "too_close_to_tell": 2}, "mean_difference": -0.0775, "mean_absolute_difference_as_percent_of_the_mean_size": 3.5, "mean_absolute_difference_in_changes_between_members_as_percent_of_their_mean_size": 6.5}, "optB88-vdW against rev-vdW-DF2": {"on_each_member's_sign": {"agree": 4, "disagree": 0}, "on_each_pair's_order": {"agree": 4, "disagree": 0, "too_close_to_tell": 2}, "mean_difference": 0.045, "mean_absolute_difference_as_percent_of_the_mean_size": 2.0, "mean_absolute_difference_in_changes_between_members_as_percent_of_their_mean_size": 3.6}, "BEEF-vdW against rev-vdW-DF2": {"on_each_member's_sign": {"agree": 4, "disagree": 0}, "on_each_pair's_order": {"agree": 4, "disagree": 0, "too_close_to_tell": 2}, "mean_difference": 0.12, "mean_absolute_difference_as_percent_of_the_mean_size": 5.4, "mean_absolute_difference_in_changes_between_members_as_percent_of_their_mean_size": 9.0}}}]}